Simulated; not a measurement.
{"material": "amorphous Al₃₇Ta₃₂Si₃₁ oxide", "family": "silicate, aluminate and oxynitride glasses", "design": {"Al": 37, "Mg": 0, "Sr": 0, "La": 0, "Y": 0, "Sc": 0, "Ta": 32, "Ti": 0, "nitrogen": 0}, "nominal_atomic_percent": {"Al": 12.44, "Ta": 10.76, "Si": 10.42, "O": 66.39}, "method": "One small cell of this glass, which a learned potential quenched from the melt. r²SCAN in the DFT code relaxed the atoms without spin, in a cell whose volume the potential had set, and HSE06 was run on the result. A gap lies between a cell's highest filled and lowest empty levels at Γ, so tail and defect states count. The formation energy is from the elements' crystals and O₂ and N₂ molecules, with no correction. The quench is many orders of magnitude faster than any real melt's, and the glass has no hydrogen or pores, so a deposited film may be denser or lighter. This composition may crystallise or unmix when it is really melted.", "check_against_measurements": "None of these values has been checked against measurements.", "atoms_in_the_cell": {"Al": 9, "O": 52, "Si": 8, "Ta": 9}, "shows_crystalline_order": false, "formation_energy_ev_per_atom": -2.952, "r2scan_gap_ev": 3.46, "hse06_gap_ev": 4.596, "relaxation": {"converged": true, "steps": 8, "energy_change_ev": -0.231, "largest_force_left_ev_per_angstrom": 0.055}, "structure_from_the_learned_potential": {"cubic_cell_side_angstrom": 10.532, "positions_angstrom": {"Al": [[5.672, 5.464, 6.297], [6.507, 0.494, 7.274], [1.088, 2.514, 4.131], [1.553, 3.351, 0.888], [9.335, 6.586, 2.954], [7.735, 9.36, 2.37], [1.599, 7.219, 4.429], [9.59, 5.473, 0.198], [5.937, 2.634, 5.204]], "O": [[10.013, 3.187, 4.074], [7.576, 3.768, 2.967], [3.01, 7.62, 3.371], [1.724, 0.854, 3.986], [1.43, 10.387, 7.133], [1.283, 9.008, 4.804], [9.952, 0.503, 5.274], [8.353, 5.814, 1.52], [4.307, 4.44, 6.83], [5.291, 6.978, 5.476], [9.941, 8.859, 6.616], [1.292, 9.308, 1.884], [2.026, 3.011, 2.645], [4.202, 9.555, 4.217], [9.111, 6.544, 7.195], [7.425, 10.394, 5.976], [3.298, 3.823, 0.75], [6.102, 8.8, 9.756], [0.738, 7.389, 8.359], [8.251, 9.641, 0.614], [1.576, 1.862, 10.475], [3.585, 7.676, 8.071], [8.134, 0.144, 3.371], [3.283, 5.532, 9.315], [4.576, 2.381, 4.149], [0.238, 4.363, 0.688], [6.735, 5.587, 7.644], [0.446, 6.502, 3.416], [7.384, 0.29, 8.777], [5.526, 3.165, 1.718], [3.11, 10.273, 9.401], [10.367, 7.117, 0.32], [8.497, 5.897, 4.311], [0.254, 10.01, 9.902], [6.41, 4.296, 5.21], [0.471, 2.077, 8.001], [8.717, 4.086, 6.666], [7.636, 2.104, 4.992], [6.294, 8.522, 2.799], [1.633, 3.055, 5.654], [5.427, 5.991, 2.887], [5.576, 5.281, 0.233], [2.116, 6.541, 5.975], [8.761, 5.039, 9.281], [5.576, 2.088, 6.916], [9.163, 8.304, 2.465], [5.084, 10.026, 7.361], [2.962, 2.35, 7.76], [1.361, 4.547, 7.81], [3.628, 0.617, 2.084], [8.736, 8.458, 8.955], [4.873, 3.338, 9.2]], "Si": [[1.518, 3.051, 7.224], [8.337, 0.593, 4.888], [4.43, 3.068, 7.677], [4.257, 4.549, 10.136], [7.613, 9.468, 9.606], [0.437, 9.906, 5.942], [8.302, 5.252, 7.762], [9.765, 7.838, 7.827]], "Ta": [[4.446, 9.124, 8.779], [3.943, 2.434, 2.403], [8.494, 4.059, 4.713], [10.303, 8.845, 0.854], [4.912, 7.736, 3.829], [2.567, 9.923, 3.292], [1.41, 0.692, 9.008], [6.53, 4.901, 1.884], [2.174, 6.282, 7.82]]}}, "structure_relaxed_by_dft": {"cubic_cell_side_angstrom": 10.532, "positions_angstrom": {"Al": [[5.656, 5.455, 6.328], [6.492, 0.489, 7.259], [1.097, 2.557, 4.118], [1.57, 3.379, 0.905], [9.391, 6.575, 2.96], [7.74, 9.353, 2.37], [1.633, 7.226, 4.419], [9.613, 5.477, 0.187], [5.943, 2.665, 5.166]], "O": [[10.017, 3.218, 4.045], [7.535, 3.759, 2.999], [3.075, 7.572, 3.371], [1.745, 0.884, 3.989], [1.374, 10.363, 7.176], [1.317, 9.035, 4.781], [9.934, 0.479, 5.295], [8.384, 5.805, 1.524], [4.266, 4.439, 6.807], [5.275, 6.987, 5.496], [9.938, 8.805, 6.545], [1.308, 9.299, 1.895], [2.048, 3.045, 2.655], [4.2, 9.572, 4.221], [9.005, 6.56, 7.153], [7.395, 10.351, 5.96], [3.325, 3.779, 0.735], [6.076, 8.812, 9.742], [0.669, 7.326, 8.342], [8.229, 9.63, 0.606], [1.557, 1.864, 10.508], [3.575, 7.674, 8.072], [8.14, 0.141, 3.366], [3.258, 5.493, 9.316], [4.564, 2.403, 4.127], [0.278, 4.411, 0.704], [6.686, 5.535, 7.702], [0.498, 6.507, 3.4], [7.359, 0.297, 8.765], [5.556, 3.128, 1.705], [3.129, 10.292, 9.421], [10.399, 7.153, 0.339], [8.557, 5.87, 4.305], [0.241, 10.021, 9.922], [6.421, 4.32, 5.235], [0.486, 2.077, 8.042], [8.72, 4.112, 6.659], [7.64, 2.09, 5.018], [6.285, 8.548, 2.811], [1.607, 3.049, 5.663], [5.548, 5.993, 2.946], [5.55, 5.258, 0.264], [2.11, 6.563, 5.987], [8.784, 5.064, 9.278], [5.561, 2.085, 6.88], [9.18, 8.305, 2.462], [5.056, 10.006, 7.342], [2.946, 2.352, 7.782], [1.338, 4.56, 7.769], [3.634, 0.624, 2.069], [8.714, 8.483, 8.916], [4.89, 3.335, 9.169]], "Si": [[1.505, 3.041, 7.229], [8.327, 0.578, 4.893], [4.416, 3.072, 7.655], [4.269, 4.526, 10.117], [7.595, 9.474, 9.593], [0.436, 9.896, 5.953], [8.268, 5.246, 7.767], [9.707, 7.824, 7.78]], "Ta": [[4.43, 9.123, 8.768], [3.968, 2.448, 2.37], [8.494, 4.06, 4.724], [10.318, 8.86, 0.89], [4.938, 7.731, 3.849], [2.585, 9.955, 3.313], [1.415, 0.706, 9.05], [6.579, 4.901, 1.884], [2.149, 6.268, 7.817]]}}, "run_times": ["a learned potential's quench at 7 K/ps in LAMMPS, 4 melts to a run, 4 runs (399 to 401 atoms): 4,457 to 4,915 s each on 4 vCPUs (AMD EPYC).", "a learned potential's quench of 6 small cells in LAMMPS (77 atoms): 171 s on 4 vCPUs (AMD EPYC).", "r²SCAN relaxation, 6 runs (77 to 80 atoms): 36 to 76 s each on 16 vCPUs (AMD EPYC).", "r²SCAN single point, 6 runs (77 to 80 atoms): 6 to 15 s each on 16 vCPUs (AMD EPYC, Intel Xeon).", "HSE06 single point, 6 runs (77 to 80 atoms): 20 to 32 s each on 16 vCPUs (AMD EPYC, Intel Xeon)."]}